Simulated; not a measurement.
{"material": "C2/m Sc₂Si₂O₇(010) on Fm-3m GeTe(111)", "family": "junctions of semiconductors and insulators", "design": {"substrate": "GeTe Fm-3m", "film": "Sc2Si2O7", "fit": 1}, "method": "One abrupt interface between two stoichiometric slabs in vacuum, at 0 K, with the film strained to the substrate. Indices are on the axes of each space group's standard setting. Each crystal was relaxed beforehand in r²SCAN+rVV10 in VASP. The learned potential PET-MAD ranked its faces and endings, and with D3 chose the arrangement, and but for magnetic metals and some other magnets set the film's thinning and inner displacements and each slab's far face, which DFT holds as they are. r²SCAN+rVV10 in our DFT code (PAW, 480 eV, dipole correction) relaxed up to 6 Å on each side of the interface, and the same atoms of each slab alone, for up to three pairs of endings. The values are those of the pair with the highest work of separation less the cost of its two cuts, which is the potential's less what the bare slabs gain in DFT. Band edges are those of the unstrained bulk crystals in HSE06, plus any spin–orbit shift from r²SCAN in VASP, lined up by the atoms' potentials in each slab's middle, and followed to the interface along any field there.", "check_against_measurements": {"summary": "The valence offsets were compared with published measurements on 103 pairs, whatever face was measured, and the conduction offsets on 40, many of them derived from measured gaps. They were 0.91 and 0.93 eV off (root mean square). Half of the valence offsets were within 0.38 eV, but 19 missed by over 1 eV, and the worst by 3.9 eV. Sorted afterwards, those with a face that is said to be made neutral by a partly filled plane, or with a warning of a field, did no better than predicting no change, and those with a gap of over 6 eV were about 1.2 eV off. The work and the dipole are unchecked. About a fifth of the library was added after this comparison: most of its magnets, ordered alloys and semimetals, every crystal of over 24 atoms, and those with Pr, Nd or a noble gas.", "properties": {"valence offset": {"bar": "missed, with a mean error in a change of 0.92 eV, against a bar of 0.35 and 1.76 for predicting no change", "least_change_taken_as_resolved": "0.95 eV"}, "conduction offset": {"bar": "missed, with a mean error in a change of 0.70 eV, against a bar of 0.35 and 1.42 for predicting no change", "least_change_taken_as_resolved": "0.95 eV"}}}, "known_limit": "Our DFT code often warns that a k-mesh, which is shifted off Γ, lacks the crystal's symmetry. For 107 bulk crystals with that warning, the HSE06 gaps were within 0.1 eV of VASP's. Its effect on the slabs is untested.", "warnings": ["Spin–orbit coupling may close or invert GeTe's gap, which these edges don't allow for, so they may be out by a few tenths of an eV.", "Nothing tests how far the two crystals would react in time, or whether this interface could be grown. Other faces, endings or oxygen contents can give very different values."], "caution": "Some of these results are doubtful; see the notes after them.", "substrate": {"formula": "GeTe", "space_group": "Fm-3m", "lattice_lengths_A": [5.945, 5.945, 5.945], "face": "(111)", "cells_in_the_ending": 2, "outer_planes_before_relaxing": "Ge, Te₂ at 1.7 Å", "on_the_relaxed_bare_face": "each element's outermost atom lies at a depth of 0.0 Å for Ge and 1.3 Å for Te", "hse06_gap_eV": 0.28, "r2scan_rvv10_gap_without_spin_orbit_coupling_eV": 0.12, "spin_orbit_coupling_included": true, "bare_ionisation_energy_eV": 4.43, "bare_electron_affinity_eV": 4.15}, "film": {"formula": "Sc2Si2O7", "space_group": "C2/m", "lattice_lengths_A": [6.513, 8.496, 4.681], "face": "(010)", "cells_in_the_ending": 1, "outer_planes_before_relaxing": "ScO₂, Si₂O₃ at 1.6 Å, ScO₂ at 3.1 Å", "on_the_relaxed_bare_face": "each element's outermost atom lies at a depth of 0.0 Å for O, 0.1 Å for Sc and 1.3 Å for Si", "note": "The lattice lengths are the unstrained crystal's, and the bare levels the strained film's.", "hse06_gap_eV": 6.39, "r2scan_rvv10_gap_without_spin_orbit_coupling_eV": 4.94, "spin_orbit_coupling_included": false, "bare_ionisation_energy_eV": 7.43, "bare_electron_affinity_eV": 1.04}, "fit": "3 cells of Sc₂Si₂O₇(010) on 6 of GeTe(111), with [101] along [1-21], in 91.8 Å² and 249 atoms; the film is strained by +4.6% and −1.6% in the plane and −2.0% along its normal", "values": {"valence_offset_eV": -4.3, "conduction_offset_eV": 1.81, "work_of_separation_J_per_m2": 0.77, "shortest_distance_across_A": 1.97, "interface_dipole_eV": -1.31, "alignment": "straddling (type I), with the lower conduction edge in GeTe and the higher valence edge in GeTe"}, "standard_errors": {}, "definitions": {"valence_offset_eV": "The film's valence edge less the substrate's.", "conduction_offset_eV": "The film's conduction edge less the substrate's.", "work_of_separation_J_per_m2": "The energy to part the interface into two relaxed slabs, with the film still strained.", "shortest_distance_across_A": "The shortest distance between an atom of the substrate and one of the film.", "interface_dipole_eV": "How far joining raises the film's levels against the substrate's, from where a common vacuum level puts them."}, "search": ["the learned potential PET-MAD, with D3's dispersion, relaxed 32 placings, and has a work of separation of 0.80 J/m² for this one", "GeTe(111) is made neutral by a partly filled outer plane, and ends, before relaxing and in 2 cells of its face, in Ge, Te₂ at 1.7 Å", "Sc₂Si₂O₇ ends, before relaxing and in one cell of its face, in ScO₂, Si₂O₃ at 1.6 Å, ScO₂ at 3.1 Å"], "other_endings": [], "bonding": "shortest distance across 1.97 Å (O–Ge, the film's atom first); contacts within 1.17 times their covalent radii and 0.7 Å of both atoms' shortest: O–Ge 3.3 per nm² at 1.97–1.99 Å, Sc–Te 4.4 per nm² at 2.95–3.23 Å", "structure": {"cell_A": [[0.0, 7.281, 0.0], [-12.611, 0.0, 0.0], [0.0, 0.0, 57.6]], "symbols": "Ge Te Te Ge Ge Te Te Ge Ge Te Te Ge Ge Te Te Ge Ge Te Te Ge Ge Te Te Ge Ge Te Te Ge Ge Te Te Ge Ge Te Te Ge Ge Te Te Ge Ge Te Te Ge Ge Te Te Ge Ge Te Te Ge Ge Te Te Ge Ge Te Te Ge Ge Te Te Ge Ge Te Te Ge Ge Te Te Ge Ge Te Te Ge Ge Te Te Ge Ge Te Te Ge Sc O O Si Si O O O O O Sc Sc O O Si Si O O O O O Sc Sc O O Si Si O O O O O Sc Sc O O Si Si O O O O O Sc Sc O O Si Si O O O O O Sc Sc O O Si Si O O O O O Sc Sc O O Si Si O O O O O Sc Sc O O Si Si O O O O O Sc Sc O O Si Si O O O O O Sc Sc O O Si Si O O O O O Sc Sc O O Si Si O O O O O Sc Sc O O Si Si O O O O O Sc Sc O O Si Si O O O O O Sc Sc O O Si Si O O O O O Sc Sc O O Si Si O O O O O Sc", "substrate_atoms": 84, "positions_from_the_learned_potential_A": [[-6.29, 6.06, 6.55], [-8.39, 4.82, 7.92], [-6.3, 1.15, 7.94], [-8.4, 0.04, 9.47], [-6.3, 3.71, 9.99], [-6.3, 6.01, 11.54], [-8.4, 2.41, 11.45], [-6.31, 1.21, 13.22], [-4.2, 4.85, 13.22], [-8.41, 7.28, 14.94], [-6.31, 3.64, 14.94], [-8.41, 2.43, 16.65], [-6.31, 6.07, 16.65], [-6.31, 1.21, 18.37], [-4.2, 4.85, 18.37], [-6.31, 3.64, 20.08], [-8.41, 7.28, 20.08], [-8.41, 2.43, 21.8], [-6.31, 6.07, 21.8], [-8.41, 4.85, 23.52], [-6.31, 1.21, 23.52], [-6.31, 3.66, 25.24], [-8.34, 0.01, 25.2], [-6.21, 6.0, 26.74], [-8.36, 2.38, 27.1], [-8.42, 4.95, 28.56], [-6.39, 1.14, 28.76], [-6.12, 3.36, 30.13], [-2.09, 6.06, 6.55], [-4.19, 4.82, 7.92], [-2.1, 1.15, 7.94], [-4.2, 0.04, 9.47], [-2.1, 3.71, 9.99], [-2.1, 6.01, 11.54], [-4.2, 2.41, 11.45], [-2.1, 1.21, 13.22], [-0.0, 4.85, 13.22], [-4.2, 7.28, 14.94], [-2.1, 3.64, 14.94], [-4.2, 2.43, 16.65], [-2.1, 6.07, 16.65], [-2.1, 1.21, 18.37], [-0.0, 4.85, 18.37], [-2.1, 3.64, 20.08], [-4.2, 7.28, 20.08], [-4.2, 2.43, 21.8], [-2.1, 6.07, 21.8], [-4.2, 4.85, 23.52], [-2.1, 1.21, 23.52], [-2.18, 3.68, 25.22], [-4.2, 7.24, 25.23], [-2.03, 6.01, 26.72], [-4.23, 2.37, 27.15], [-4.23, 4.7, 28.76], [-2.18, 1.51, 28.99], [-1.7, 6.42, 30.32], [-10.49, 6.06, 6.55], [-12.6, 4.82, 7.92], [-10.5, 1.15, 7.94], [-12.6, 0.04, 9.47], [-10.5, 3.71, 9.99], [-10.51, 6.01, 11.54], [-12.61, 2.41, 11.45], [-10.51, 1.21, 13.22], [-8.41, 4.85, 13.22], [0.0, 7.28, 14.94], [-10.51, 3.64, 14.94], [0.0, 2.43, 16.65], [-10.51, 6.07, 16.65], [-10.51, 1.21, 18.37], [-8.41, 4.85, 18.37], [-10.51, 3.64, 20.08], [0.0, 7.28, 20.08], [0.0, 2.43, 21.8], [-10.51, 6.07, 21.8], [0.0, 4.85, 23.52], [-10.51, 1.21, 23.52], [-10.54, 3.65, 25.17], [-0.06, 0.04, 25.24], [-10.53, 6.13, 26.97], [-0.03, 2.43, 27.26], [-12.4, 5.05, 28.77], [-10.57, 1.18, 28.6], [-10.15, 3.95, 30.34], [-2.92, 3.32, 50.95], [-4.88, 2.86, 51.05], [-5.17, 6.21, 51.05], [-4.25, 6.08, 49.73], [-5.79, 2.99, 49.73], [-7.12, 2.11, 49.86], [-3.56, 4.58, 49.54], [-6.48, 4.5, 49.54], [-5.09, 6.53, 48.37], [-4.96, 2.54, 48.37], [-2.92, 3.32, 47.96], [-5.02, 0.89, 47.09], [-2.82, 5.01, 46.78], [-7.22, 4.06, 46.78], [-6.35, 3.63, 45.47], [-3.69, 5.44, 45.46], [-5.03, 4.54, 45.46], [-5.75, 2.1, 45.46], [-4.29, 6.97, 45.46], [-7.21, 4.06, 44.13], [-2.83, 5.01, 44.13], [-5.02, 0.89, 43.86], [-2.92, 3.32, 42.9], [-4.93, 2.58, 42.63], [-5.11, 6.49, 42.63], [-4.25, 6.06, 41.3], [-5.79, 3.01, 41.3], [-7.13, 2.11, 41.3], [-3.64, 4.53, 41.3], [-6.39, 4.55, 41.3], [-5.11, 6.49, 39.97], [-4.94, 2.59, 39.97], [-2.92, 3.32, 39.7], [-5.02, 0.89, 38.74], [-2.83, 5.01, 38.46], [-7.21, 4.06, 38.47], [-6.35, 3.63, 37.14], [-3.69, 5.44, 37.13], [-5.03, 4.54, 37.14], [-5.75, 2.1, 37.14], [-4.29, 6.97, 37.14], [-7.21, 4.05, 35.8], [-2.84, 5.02, 35.8], [-5.01, 0.88, 35.55], [-2.92, 3.33, 34.6], [-4.89, 2.59, 34.3], [-5.09, 6.5, 34.27], [-4.27, 6.07, 32.91], [-5.8, 3.0, 33.01], [-7.05, 2.01, 33.02], [-3.6, 4.55, 32.96], [-6.5, 4.49, 33.02], [-5.2, 6.31, 31.61], [-4.95, 2.75, 31.6], [-2.83, 3.38, 31.42], [-7.12, 5.75, 50.95], [-9.08, 5.29, 51.05], [-9.37, 1.35, 51.05], [-8.46, 1.23, 49.73], [-9.99, 5.42, 49.73], [-11.33, 4.54, 49.86], [-7.76, 7.0, 49.54], [-10.68, 6.92, 49.54], [-9.29, 1.67, 48.37], [-9.16, 4.97, 48.37], [-7.12, 5.75, 47.96], [-9.22, 3.32, 47.09], [-7.02, 0.15, 46.78], [-11.43, 6.49, 46.78], [-10.56, 6.06, 45.47], [-7.9, 0.59, 45.46], [-9.23, 6.97, 45.46], [-9.95, 4.53, 45.46], [-8.5, 2.12, 45.46], [-11.41, 6.49, 44.13], [-7.04, 0.16, 44.13], [-9.22, 3.32, 43.86], [-7.12, 5.75, 42.9], [-9.14, 5.01, 42.63], [-9.31, 1.63, 42.63], [-8.45, 1.2, 41.3], [-10.0, 5.44, 41.3], [-11.33, 4.54, 41.3], [-7.85, 6.96, 41.3], [-10.6, 6.97, 41.3], [-9.31, 1.63, 39.97], [-9.14, 5.01, 39.97], [-7.12, 5.75, 39.7], [-9.22, 3.32, 38.74], [-7.04, 0.16, 38.46], [-11.41, 6.49, 38.47], [-10.56, 6.06, 37.14], [-7.9, 0.59, 37.13], [-9.23, 6.97, 37.14], [-9.95, 4.53, 37.14], [-8.5, 2.12, 37.14], [-11.42, 6.49, 35.8], [-7.03, 0.16, 35.8], [-9.22, 3.31, 35.56], [-7.11, 5.74, 34.62], [-9.15, 5.02, 34.32], [-9.3, 1.62, 34.31], [-8.42, 1.17, 33.0], [-10.05, 5.47, 33.04], [-11.36, 4.56, 33.02], [-7.85, 6.91, 32.99], [-10.68, 6.98, 33.02], [-9.26, 1.48, 31.65], [-9.27, 5.16, 31.62], [-7.07, 5.74, 31.46], [-11.33, 0.89, 50.95], [-0.68, 0.44, 51.05], [-0.96, 3.78, 51.05], [-0.05, 3.66, 49.73], [-1.58, 0.56, 49.73], [-2.92, 6.96, 49.86], [-11.97, 2.15, 49.54], [-2.27, 2.07, 49.54], [-0.88, 4.1, 48.37], [-0.75, 0.12, 48.37], [-11.32, 0.89, 47.96], [-0.82, 5.75, 47.09], [-11.23, 2.58, 46.78], [-3.02, 1.64, 46.78], [-2.15, 1.2, 45.47], [-12.1, 3.01, 45.46], [-0.82, 2.11, 45.46], [-1.54, 6.96, 45.46], [-0.09, 4.55, 45.46], [-3.01, 1.63, 44.13], [-11.24, 2.59, 44.13], [-0.81, 5.75, 43.86], [-11.33, 0.89, 42.9], [-0.73, 0.16, 42.63], [-0.9, 4.06, 42.63], [-0.05, 3.63, 41.3], [-1.59, 0.59, 41.3], [-2.92, 6.97, 41.3], [-12.05, 2.1, 41.3], [-2.19, 2.12, 41.3], [-0.9, 4.06, 39.97], [-0.73, 0.16, 39.97], [-11.32, 0.89, 39.7], [-0.82, 5.75, 38.74], [-11.24, 2.58, 38.46], [-3.01, 1.63, 38.47], [-2.15, 1.2, 37.14], [-12.1, 3.01, 37.13], [-0.82, 2.11, 37.14], [-1.54, 6.96, 37.14], [-0.09, 4.55, 37.14], [-3.0, 1.63, 35.79], [-11.25, 2.6, 35.8], [-0.83, 5.74, 35.56], [-11.34, 0.91, 34.63], [-0.75, 0.16, 34.29], [-0.92, 4.04, 34.32], [-0.08, 3.65, 32.97], [-1.6, 0.59, 32.96], [-2.93, 6.98, 32.84], [-12.02, 2.12, 32.97], [-2.24, 2.1, 32.95], [-0.93, 3.95, 31.63], [-0.68, 0.21, 31.62], [-11.18, 1.0, 31.51]], "relaxed_positions_A": [[-6.29, 6.06, 6.55], [-8.39, 4.82, 7.92], [-6.3, 1.15, 7.94], [-8.4, 0.04, 9.47], [-6.3, 3.71, 9.99], [-6.3, 6.01, 11.54], [-8.4, 2.41, 11.45], [-6.31, 1.21, 13.22], [-4.2, 4.85, 13.22], [-8.41, 7.28, 14.94], [-6.31, 3.64, 14.94], [-8.41, 2.43, 16.65], [-6.31, 6.07, 16.65], [-6.31, 1.21, 18.37], [-4.2, 4.85, 18.37], [-6.31, 3.64, 20.08], [-8.41, 7.28, 20.08], [-8.41, 2.43, 21.8], [-6.31, 6.07, 21.8], [-8.41, 4.85, 23.52], [-6.31, 1.21, 23.52], [-6.3, 3.64, 25.22], [-8.35, 0.02, 25.21], [-6.26, 6.03, 26.67], [-8.32, 2.39, 27.12], [-8.4, 4.97, 28.55], [-6.38, 1.11, 28.78], [-6.08, 3.36, 30.12], [-2.09, 6.06, 6.55], [-4.19, 4.82, 7.92], [-2.1, 1.15, 7.94], [-4.2, 0.04, 9.47], [-2.1, 3.71, 9.99], [-2.1, 6.01, 11.54], [-4.2, 2.41, 11.45], [-2.1, 1.21, 13.22], [0.0, 4.85, 13.22], [-4.2, 7.28, 14.94], [-2.1, 3.64, 14.94], [-4.2, 2.43, 16.65], [-2.1, 6.07, 16.65], [-2.1, 1.21, 18.37], [0.0, 4.85, 18.37], [-2.1, 3.64, 20.08], [-4.2, 7.28, 20.08], [-4.2, 2.43, 21.8], [-2.1, 6.07, 21.8], [-4.2, 4.85, 23.52], [-2.1, 1.21, 23.52], [-2.16, 3.67, 25.25], [-4.19, 7.27, 25.25], [-2.03, 6.01, 26.73], [-4.21, 2.38, 27.15], [-4.17, 4.69, 28.77], [-2.13, 1.48, 28.95], [-1.69, 6.42, 30.33], [-10.49, 6.06, 6.55], [-12.6, 4.82, 7.92], [-10.5, 1.15, 7.94], [-12.6, 0.04, 9.47], [-10.5, 3.71, 9.99], [-10.51, 6.01, 11.54], [-12.61, 2.41, 11.45], [-10.51, 1.21, 13.22], [-8.41, 4.85, 13.22], [0.0, 7.28, 14.94], [-10.51, 3.64, 14.94], [0.0, 2.43, 16.65], [-10.51, 6.07, 16.65], [-10.51, 1.21, 18.37], [-8.41, 4.85, 18.37], [-10.51, 3.64, 20.08], [0.0, 7.28, 20.08], [0.0, 2.43, 21.8], [-10.51, 6.07, 21.8], [0.0, 4.85, 23.52], [-10.51, 1.21, 23.52], [-10.56, 3.65, 25.18], [-0.06, 0.06, 25.27], [-10.54, 6.14, 26.92], [0.0, 2.44, 27.19], [-12.42, 5.08, 28.73], [-10.55, 1.2, 28.58], [-10.2, 3.98, 30.28], [-2.91, 3.32, 50.93], [-4.87, 2.87, 51.03], [-5.16, 6.21, 51.03], [-4.25, 6.08, 49.7], [-5.78, 2.99, 49.7], [-7.12, 2.11, 49.83], [-3.55, 4.58, 49.51], [-6.47, 4.5, 49.51], [-5.08, 6.53, 48.34], [-4.95, 2.55, 48.34], [-2.91, 3.32, 47.94], [-5.01, 0.9, 47.07], [-2.81, 5.01, 46.75], [-7.22, 4.07, 46.76], [-6.35, 3.63, 45.44], [-3.69, 5.44, 45.44], [-5.02, 4.54, 45.44], [-5.74, 2.1, 45.44], [-4.29, 6.97, 45.44], [-7.2, 4.06, 44.11], [-2.83, 5.01, 44.11], [-5.01, 0.9, 43.84], [-2.91, 3.32, 42.88], [-4.93, 2.58, 42.6], [-5.1, 6.49, 42.61], [-4.24, 6.06, 41.28], [-5.79, 3.02, 41.27], [-7.12, 2.12, 41.27], [-3.64, 4.53, 41.28], [-6.39, 4.55, 41.27], [-5.1, 6.49, 39.94], [-4.93, 2.59, 39.94], [-2.91, 3.32, 39.67], [-5.01, 0.9, 38.71], [-2.83, 5.01, 38.44], [-7.2, 4.06, 38.44], [-6.35, 3.63, 37.11], [-3.69, 5.44, 37.11], [-5.02, 4.54, 37.11], [-5.74, 2.1, 37.11], [-4.29, 6.97, 37.11], [-7.21, 4.06, 35.79], [-2.82, 5.02, 35.78], [-5.01, 0.89, 35.5], [-2.91, 3.33, 34.55], [-4.89, 2.6, 34.29], [-5.08, 6.49, 34.26], [-4.26, 6.07, 32.89], [-5.79, 3.0, 32.99], [-7.04, 2.0, 33.01], [-3.59, 4.56, 32.94], [-6.5, 4.49, 33.01], [-5.21, 6.3, 31.6], [-4.93, 2.75, 31.6], [-2.82, 3.4, 31.36], [-7.12, 5.75, 50.93], [-9.08, 5.29, 51.03], [-9.36, 1.36, 51.03], [-8.45, 1.23, 49.7], [-9.98, 5.42, 49.7], [-11.32, 4.54, 49.83], [-7.76, 7.01, 49.51], [-10.67, 6.93, 49.51], [-9.28, 1.68, 48.34], [-9.15, 4.97, 48.34], [-7.11, 5.75, 47.94], [-9.22, 3.32, 47.07], [-7.02, 0.15, 46.75], [-11.42, 6.49, 46.76], [-10.55, 6.06, 45.44], [-7.89, 0.59, 45.44], [-9.22, 6.97, 45.44], [-9.94, 4.53, 45.44], [-8.49, 2.12, 45.44], [-11.41, 6.49, 44.11], [-7.03, 0.16, 44.11], [-9.22, 3.32, 43.84], [-7.12, 5.75, 42.88], [-9.13, 5.01, 42.6], [-9.31, 1.63, 42.61], [-8.45, 1.2, 41.28], [-9.99, 5.44, 41.27], [-11.33, 4.54, 41.27], [-7.84, 6.96, 41.28], [-10.59, 6.97, 41.27], [-9.31, 1.63, 39.94], [-9.13, 5.01, 39.94], [-7.11, 5.75, 39.67], [-9.22, 3.32, 38.71], [-7.03, 0.16, 38.44], [-11.41, 6.49, 38.44], [-10.55, 6.06, 37.11], [-7.89, 0.59, 37.11], [-9.22, 6.97, 37.11], [-9.94, 4.53, 37.11], [-8.49, 2.12, 37.11], [-11.42, 6.49, 35.79], [-7.02, 0.16, 35.79], [-9.21, 3.32, 35.51], [-7.11, 5.75, 34.57], [-9.15, 5.02, 34.3], [-9.29, 1.61, 34.3], [-8.41, 1.17, 32.98], [-10.04, 5.48, 33.01], [-11.36, 4.57, 33.03], [-7.85, 6.9, 32.97], [-10.67, 6.99, 32.99], [-9.26, 1.5, 31.65], [-9.27, 5.15, 31.6], [-7.08, 5.73, 31.4], [-11.32, 0.9, 50.93], [-0.67, 0.44, 51.03], [-0.96, 3.78, 51.03], [-0.04, 3.66, 49.7], [-1.58, 0.57, 49.7], [-2.91, 6.97, 49.83], [-11.96, 2.15, 49.51], [-2.27, 2.07, 49.51], [-0.88, 4.1, 48.34], [-0.75, 0.12, 48.34], [-11.32, 0.9, 47.94], [-0.81, 5.75, 47.07], [-11.22, 2.58, 46.75], [-3.02, 1.64, 46.76], [-2.14, 1.2, 45.44], [-12.09, 3.02, 45.44], [-0.82, 2.12, 45.44], [-1.54, 6.96, 45.44], [-0.08, 4.55, 45.44], [-3.0, 1.63, 44.11], [-11.23, 2.59, 44.11], [-0.81, 5.75, 43.84], [-11.32, 0.9, 42.88], [-0.72, 0.16, 42.6], [-0.9, 4.06, 42.61], [-0.04, 3.63, 41.28], [-1.58, 0.59, 41.27], [-2.92, 6.97, 41.27], [-12.04, 2.1, 41.28], [-2.18, 2.12, 41.27], [-0.9, 4.06, 39.94], [-0.73, 0.16, 39.94], [-11.32, 0.9, 39.67], [-0.81, 5.75, 38.71], [-11.23, 2.58, 38.44], [-3.0, 1.63, 38.44], [-2.14, 1.2, 37.11], [-12.09, 3.02, 37.11], [-0.82, 2.12, 37.11], [-1.54, 6.96, 37.11], [-0.08, 4.55, 37.11], [-3.0, 1.63, 35.78], [-11.23, 2.59, 35.78], [-0.82, 5.74, 35.51], [-11.33, 0.91, 34.59], [-0.75, 0.17, 34.28], [-0.92, 4.04, 34.3], [-0.07, 3.65, 32.95], [-1.59, 0.6, 32.95], [-2.93, 6.98, 32.84], [-12.01, 2.13, 32.97], [-2.22, 2.11, 32.93], [-0.93, 3.94, 31.62], [-0.66, 0.22, 31.62], [-11.16, 1.02, 31.46]], "largest_force_eV_per_A": 0.016}, "notes_on_the_results": {"warnings": ["GeTe's bare levels, and so the dipole, are those of its partly filled plane, and may be far from a real surface's. So may the line-up, where the crystals hardly bond.", "The joined cell has rearranged, moving an atom of Ge in GeTe by 2.8 Å, and another search could end elsewhere."]}, "run_times": ["structure search with the learned potential PET-MAD and D3 (249 atoms): 607 s on 16 vCPUs (Intel Xeon).", "r²SCAN+rVV10 potentials and edges of a bulk crystal in our DFT code, 2 runs (2 to 11 atoms): 3 to 5 s each on 16 vCPUs (AMD EPYC).", "HSE06 band edges of a bulk crystal in our DFT code, 2 runs (2 to 11 atoms): 5 to 7 s each on 16 vCPUs (AMD EPYC).", "r²SCAN+rVV10 relaxation of a slab in our DFT code, 3 runs (84 to 249 atoms): 109 to 1,738 s each on 16 vCPUs (AMD EPYC, Intel Xeon).", "r²SCAN+rVV10 single point of a slab in our DFT code, 3 runs (84 to 249 atoms): 100 to 582 s each on 16 vCPUs (Intel Xeon)."]}